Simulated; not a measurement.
{"formula": "Hf5MnSn2", "space_group": "I4/mcm", "property": "orbital make-up of the electronic states", "method": {"name": "r²SCAN, with Löwdin's projections of the states", "program": "our DFT code", "known_error": "In our tests on 61 crystals, our DFT code and VASP agreed within 0.05 eV on a centre and 1 point on a share nine times in ten, but another choice of orbitals often changes a share by 10 to 60% of itself, and typically moves a centre by 0.1 eV, or by 0.3 for an early metal's d and 0.7 for a metal's p."}, "notes": ["Our DFT code projects the states on free atoms' orbitals, made orthogonal by Löwdin's method, and our own script averages over energy, so counts and shares are approximate.", "A shell's centre is the mean energy of the middle 80% of its filled states, over all its element's atoms, and its marks are the means around their 10% and 90% points. Its count includes its share of the bonds, so a formally empty shell has one too.", "Energies are from the Fermi level, and states are counted down to −12 eV, or −17 for Hf 5d, Sn 5s and Sn 5p. A shell may have gaps between its marks, so its centre is a mean and needn't be a level. Weight in a distant band can pull a mark far out, and the centre too.", "Densities of states are of both spins, and are converged to about 5%, except beside narrow peaks and in dips. Those at the Fermi level are averaged over about 0.1 eV, so beside a steep edge they take in its tail.", "The rest of the states lies in shells that aren't named, such as most elements' outer s, or in no orbital, as between the atoms. Most metals' empty p shells aren't projected on, so their neighbours' counts and shares take in part of that weight.", "These states are calculated without spin–orbit coupling, which would split Hf 5d and Sn 5p.", "The remaining notes are on the crystal's structure and ground state.", "r²SCAN can give a metal moments that are too large, or that the real one lacks, and can choose the wrong order."], "caution": "The crystal's structure or ground state is in some doubt; see the notes after the results.", "values": {"filled_shells": {"Hf 5d": {"electrons_per_atom": 3.1, "centre_eV": -1.92, "lower_mark_eV": -4.9, "upper_mark_eV": -0.4}, "Mn 3d": {"electrons_per_atom": 5.7, "centre_eV": -2.3, "lower_mark_eV": -3.4, "upper_mark_eV": -0.9}, "Sn 5s": {"electrons_per_atom": 1.3, "centre_eV": -8.19, "lower_mark_eV": -9.3, "upper_mark_eV": -4.9}, "Sn 5p": {"electrons_per_atom": 3.1, "centre_eV": -2.98, "lower_mark_eV": -5.1, "upper_mark_eV": -1.1}}, "states_at_the_fermi_level_per_eV_per_atom": 0.59, "mean_states_per_eV_per_atom_in_ranges_from_the_fermi_level": {"−1.5 to 0 eV": 0.85, "−0.3 to 0 eV": 0.53, "0 to 0.3 eV": 0.73, "0 to 1.5 eV": 0.81}, "shares_at_the_fermi_level_percent": {"Hf 5d": 74, "Mn 3d": 10, "Sn 5p": 5, "Sn 5s": 1, "the rest": 10}, "states_at_the_fermi_level_per_eV_per_atom_of_its_element": {"Hf 5d": 0.69, "Mn 3d": 0.49, "Sn 5s": 0.012, "Sn 5p": 0.12}}, "structure": {"cell": {"a": 11.051, "c": 5.482}, "sites": [["Hf", "4b", 0, 0.5, 0.25], ["Hf", "16k", 0.0732, 0.2022, 0], ["Mn", "4a", 0, 0, 0.25], ["Sn", "8h", 0.1636, 0.6636, 0]], "relaxed_in": "r²SCAN", "starting_structure": "a guess, made by putting other elements into another crystal's structure, and relaxing or resizing it with learned potentials"}, "ground_state": {"method": "r²SCAN", "program": "our DFT code", "energy_above_hull_meV_per_atom": 0, "magnetic_order": "ferrimagnetic", "kind_of_order_is_decided_in_this_method": false}, "notes_on_the_results": {"notes": ["Within 1.5 eV of the Fermi level the density of states, per eV and atom and averaged over about 0.1 eV, is highest (1.13) at −1.15 eV. Within 1.5 eV of the Fermi level it is lowest (0.50) at −0.15 eV.", "The remaining notes are on the crystal's structure and ground state.", "The magnetic order is undecided, since the lowest states are too close to rank with confidence."]}, "run_times": {"this_property": ["Our DFT code, r²SCAN single point with density of states (16 atoms, 7×7×7 k-mesh, 14×14×14 k-mesh for the density of states, spin-polarised): 7.0 min on 16 vCPUs (Intel Xeon)."]}}